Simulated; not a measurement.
{"formula": "Hf3V2Al6", "space_group": "Pmmn", "property": "Bader charges", "method": {"name": "r²SCAN, with Bader's analysis of the density", "program": "our DFT code", "known_error": "In our tests on over 100 crystals, our DFT code's and VASP's mean charges of an element differed by 0.01 e in the median, and by about 0.3 e at most, in perchlorates, where our DFT code's match a calculation with all the electrons."}, "notes": ["Sites are numbered by element in the order of the structure's list, and are given only where an element's atoms differ by 0.05 e or more.", "A Bader charge is not an oxidation state: in a salt it's usually smaller, and in an alloy it also counts how the atoms share the space.", "Our own script averages the atoms' charges, and gives any maximum of the density on a bond between two like atoms of a non-metal or metalloid to those atoms.", "Electrons between the atoms, as in an electride, count as an atom's unless the density has a maximum there.", "The values leave out spin–orbit coupling.", "The remaining notes are on the crystal's structure and ground state.", "r²SCAN can give a metal moments that are too large, or that the real one lacks, and can choose the wrong order."], "structure": {"origin_choice": 2, "cell": {"a": 5.421, "b": 8.936, "c": 7.812}, "sites": [["Hf", "2a", 0.25, 0.25, 0.2156], ["Hf", "4e", 0.25, 0.5329, 0.6546], ["V", "4c", 0, 0, 0], ["Al", "2a", 0.25, 0.25, 0.8583], ["Al", "2b", 0.25, 0.75, 0.9474], ["Al", "4e", 0.25, 0.5635, 0.2721], ["Al", "4f", 0.0104, 0.25, 0.5399]], "relaxed_in": "r²SCAN", "starting_structure": "a guess, made by putting other elements into another crystal's structure, and relaxing or resizing it with learned potentials"}, "values": {"mean_charges_e": {"Hf": 1.07, "V": 0.09, "Al": -0.57}, "charges_of_unlike_sites_e": {"Al1": -0.31, "Al2": -0.48, "Al3": -0.58, "Al4": -0.73}, "mean_basin_volumes_Å3": {"Hf": 16.7, "V": 14.6, "Al": 18.3}}, "ground_state": {"method": "r²SCAN", "program": "our DFT code", "energy_above_hull_meV_per_atom": 62, "magnetic_order": "antiferromagnetic"}, "run_times": {"this_property": ["Our DFT code, r²SCAN single point with Bader charges (22 atoms, 240 k-points, spin-polarised): 3.5 min on 16 vCPUs (Intel Xeon)."]}}